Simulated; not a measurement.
{"property": "nucleation of a metal on a surface: a small cluster, flat against heaped", "metal": "Nb", "atoms": 5, "substrate": "monolayer WS₂", "series": ["Nb clusters on monolayer WS₂, by the number of atoms", "Clusters of 5 atoms on monolayer WS₂, by the metal", "Clusters of 5 Nb atoms, by the substrate"], "slab": "It's one free-standing layer. Its cell has 48 atoms.", "method": "Plane-wave PAW DFT in our DFT code, with a dipole correction, a 2×2 k-mesh and 0.03 eV of Gaussian smearing, from which the energies are extrapolated to none. r²SCAN+rVV10 (cutoff 450 eV) chose the structures. PBEsol (420 eV) and rev-vdW-DF2 (420 eV) relaxed those again wherever they give a value, with no wider search. Each of these has its own lattice constant. In our DFT code each final energy had a search for lower electronic states with collinear spins, which doesn't try every magnetic order. There is no spin–orbit, zero-point or thermal term, and no vibrations were calculated. The free atom is in each method's lowest state, which needn't be the real atom's.", "search": "The learned potentials PET-MAD-S v1.6.0 and PET-OMat-S v1.0.0 (with D3) and a third one relaxed 470 random, grown and altered starts, and any that split or came within 4.3 Å of its periodic image was dropped. r²SCAN+rVV10 at 450 eV on a 1×1 k-mesh shifted off Γ began to relax 20 of their low structures, and went on with 8, of which 3 had the full settings. A potential also chose some of the relaxations' steps, but every structure here ends on DFT's own forces (at most 0.06 eV/Å, or 0.08 in the other relaxed methods).", "definitions": "A cluster is heaped if an atom sits on top of others, or stands over 1.2 Å above one and clearly further from the slab, so an upright one counts. Any other is called flat, and can be tilted, puckered or even three-dimensional. Either may be a saddle. One under which a bond of the slab has parted counts apart, as reacted. Reactions, alloying and defects weren't searched for. But for their difference, the energies are of the lower of flat and heaped, and a positive binding is a gain.", "known_errors": "This method missed our own marks against measurements. In r²SCAN+rVV10, dimers' binding on metals had a median error of 47% (0.09 eV; always guessing the measured median gives 34%), too strong in 6 of 14, with the right sign in 10 of 11 changes over 0.1 eV. Lone atoms' binding, nearly all on metals, had a median error of 26% (0.53 eV; always guessing the measured median gives 15%), too strong in 21 of 26, with the right sign in 48 of 62 changes over 0.1 eV. Whether the flat cluster of six is the lower gave the observed wetting in 50 of 59 pairs, and wrongly said 'wets' in 9 and 'does not wet' in 0, while guessing that metals alone are wetted gets 50. No nitride, silica or passivated face was among these. A search of twice the effort from another seed, on 25 random pairs of this sort, ended over 0.1 eV lower for 8 of 129 structures and as much higher for 1 (by at most 1.2 eV, or 11% of that one's binding against free atoms). It found 6 forms that the first hadn't, and missed 3. With a denser mesh (and a metal one layer thicker) or a wider sheet, the binding per atom of 12 clusters of four against free atoms moved by at most 0.09 eV (2%). Heaped less flat moved by at most 0.11 eV (10% of its mean size), but for one case whose new search missed the lowest heap, by 2.0 eV.", "doubts": ["Some of these results are doubtful; see the notes after them."], "note": "Its flat form's atoms differ in height by 0.9 Å, so that form isn't a level layer.", "energies_eV": {"heaped less flat, for the whole cluster (positive if flat is lower)": {"r²SCAN+rVV10": -1.63, "PBEsol": -1.62, "rev-vdW-DF2": -1.58}, "binding per atom, against lone adatoms": {"r²SCAN+rVV10": 2.18, "PBEsol": 2.56}, "binding of the last atom, against a lone adatom": {"r²SCAN+rVV10": 3.03, "PBEsol": 3.47}, "energy per atom over the bulk metal": {"r²SCAN+rVV10": 2.53, "PBEsol": 2.46, "rev-vdW-DF2": 2.42}, "binding per atom, against free atoms": {"r²SCAN+rVV10": 4.23, "PBEsol": 5.24, "rev-vdW-DF2": 4.93}, "binding against two clusters, of 3 and 2 atoms": {"r²SCAN+rVV10": 3.73, "PBEsol": 3.6, "rev-vdW-DF2": 3.73}}, "agreement_on_the_sign": {"heaped less flat, for the whole cluster (positive if flat is lower)": "all 3 methods agree", "binding per atom, against lone adatoms": "all 3 methods agree"}, "structures_in_r²SCAN+rVV10": {"surface_cell_ang": [[12.68, 0.0], [6.34, 10.98]], "flat": {"shape": "three-dimensional", "raised_atoms": 0, "distances_between_neighbours_ang": [2.36, 2.43, 2.52, 2.57, 2.59, 2.68, 2.88], "each_atom's_nearest_in_the_slab_ang": ["S 2.40", "S 2.45", "S 2.43, S 2.50, S 2.76", "S 2.58", "S 2.38, S 2.42, S 2.55"], "heights_over_the_clean_slab's_highest_atom_but_H_ang": [2.25, 2.5, 1.71, 2.38, 1.58], "largest_move_of_a_slab_atom_but_H_ang": 0.25, "bader_charge_e": 2.33, "atoms'_Hirshfeld_moments_muB": [-0.1, -0.1, 0.8, -0.1, 0.3], "moment_of_the_cell_muB": 1.0, "highest_filled_and_lowest_empty_level_on_the_mesh_from_the_vacuum_eV": [-3.79, -3.5], "binding_within_the_cluster_lifted_off_and_frozen_eV": 14.1, "binding_of_that_frozen_cluster_to_the_slab_eV": 5.42, "distance_to_its_periodic_image_ang": 8.4, "atoms_from_its_middle_ang": ["Nb 0.53 1.06 0.16", "Nb -1.56 -0.42 0.41", "Nb 2.42 -0.75 -0.37", "Nb 0.42 -1.81 0.29", "Nb -1.82 1.92 -0.50"], "nearest_slab_atoms_ang": ["S -2.07 0.04 -1.94", "S 1.07 0.34 -2.07", "S -0.30 3.04 -2.01", "S 2.77 -2.56 -2.06", "S -3.55 2.98 -2.06", "S -0.34 -2.48 -2.08", "S 4.37 0.23 -2.05", "W -1.90 2.06 -3.62", "W 2.76 -0.69 -3.64"]}, "heaped": {"shape": "three-dimensional", "raised_atoms": 2, "distances_between_neighbours_ang": [2.31, 2.45, 2.54, 2.65, 2.67, 2.77, 2.77, 2.89, 2.91], "each_atom's_nearest_in_the_slab_ang": ["S 2.34, S 2.40, S 2.55", "S 3.51", "S 3.96", "S 2.44, S 2.49, S 2.74", "S 2.39, S 2.47, S 2.72"], "heights_over_the_clean_slab's_highest_atom_but_H_ang": [1.63, 3.64, 3.82, 1.77, 1.73], "largest_move_of_a_slab_atom_but_H_ang": 0.21, "bader_charge_e": 2.12, "atoms'_Hirshfeld_moments_muB": [0.1, 0.0, 0.2, 0.1, 0.5], "moment_of_the_cell_muB": 1.0, "highest_filled_and_lowest_empty_level_on_the_mesh_from_the_vacuum_eV": [-3.69, -3.32], "binding_within_the_cluster_lifted_off_and_frozen_eV": 16.12, "binding_of_that_frozen_cluster_to_the_slab_eV": 5.04, "distance_to_its_periodic_image_ang": 9.8, "atoms_from_its_middle_ang": ["Nb 0.20 -1.48 -0.89", "Nb -1.40 -0.72 1.12", "Nb 0.75 0.12 1.31", "Nb -1.09 0.97 -0.75", "Nb 1.55 1.10 -0.79"], "nearest_slab_atoms_ang": ["S -1.46 -0.79 -2.39", "S 0.25 2.18 -2.47", "S 1.95 -0.76 -2.36", "S 0.25 -3.46 -2.48", "S 3.42 2.08 -2.51", "S -2.91 2.07 -2.49", "W 0.27 -1.57 -4.05", "W 1.80 1.14 -4.07", "W -1.29 1.14 -4.05"]}}, "lone_adatom": {"binding_against_the_free_atom_eV": {"r²SCAN+rVV10": 2.05, "PBEsol": 2.68}, "in_r²SCAN+rVV10": {"each_atom's_nearest_in_the_slab_ang": ["S 2.40, S 2.40, S 2.40"], "heights_over_the_clean_slab's_highest_atom_but_H_ang": [1.49], "largest_move_of_a_slab_atom_but_H_ang": 0.13, "bader_charge_e": 0.98, "atoms'_Hirshfeld_moments_muB": [2.9], "moment_of_the_cell_muB": 5.0, "highest_filled_and_lowest_empty_level_on_the_mesh_from_the_vacuum_eV": [-4.0, -3.28]}}, "free_atom's_unpaired_electrons": {"r²SCAN+rVV10": 5.0, "PBEsol": 5.0, "rev-vdW-DF2": 5.0, "HSE06+D3(BJ)": 5.0, "r²SCAN+rVV10 in VASP": 5.0}, "bulk_metal_cohesive_energy_eV": {"r²SCAN+rVV10": 6.76, "PBEsol": 7.7, "rev-vdW-DF2": 7.34}, "clean_slab_in_r²SCAN+rVV10": {"band_edges_from_the_vacuum_on_a_3x3_mesh_through_Gamma_eV": [-5.95, -3.98]}, "other_runs": "Those of the lone adatom, the clean slab and the other references are in this pair's record of two atoms, and each smaller cluster's in its own.", "notes_on_the_results": {"doubts": ["The lone adatom is only metastable. A separate search found one that stretches or opens a bond of the surface, and is more strongly bound by 1.71 eV in PBEsol (39% of its binding) and 1.63 eV in r²SCAN+rVV10 (44% of its binding).", "The program questioned the state or energy of the free atom in PBEsol (fractionally_occupied_shell) and the free atom in rev-vdW-DF2 (fractionally_occupied_shell)."]}, "run_times": ["relaxations with a learned potential, and not DFT, 5 runs (53 atoms): 1 to 12 s each on one shared H100.", "search for a cluster's structures on the learned potential PET-MAD-S v1.6.0 (53 atoms): 350 s on 8 vCPUs (AMD EPYC).", "search for a cluster's structures on the learned potential PET-OMat-S v1.0.0 (53 atoms): 146 s on 8 vCPUs (Intel Xeon).", "r²SCAN+rVV10 points of a first look at a cluster, in our DFT code, 14 runs (53 atoms): 185 to 659 s each on 8 vCPUs (AMD EPYC, AMD EPYC 9755, Intel Xeon).", "r²SCAN+rVV10 points of a first look at a cluster (first steps chosen on PET-MAD-S v1.6.0, corrected to them), in our DFT code, 3 runs (53 atoms): 165 to 248 s each on 8 vCPUs (AMD EPYC 9755, Intel Xeon).", "r²SCAN+rVV10 points of a first look at a cluster (first steps chosen on PET-OMat-S v1.0.0, corrected to them), in our DFT code, 3 runs (53 atoms): 257 to 605 s each on 8 vCPUs (AMD EPYC 9755, Intel Xeon).", "r²SCAN+rVV10 points that relax a cluster, in our DFT code, 4 runs (53 atoms): 347 to 978 s each on 8 vCPUs (AMD EPYC, Intel Xeon).", "r²SCAN+rVV10 points that relax a cluster (first steps chosen on PET-MAD-S v1.6.0, corrected to them), in our DFT code, 2 runs (53 atoms): 157 to 293 s each on 8 vCPUs (AMD EPYC, Intel Xeon).", "r²SCAN+rVV10 points that relax a cluster (first steps chosen on PET-OMat-S v1.0.0, corrected to them), in our DFT code, 2 runs (53 atoms): 69 to 1,050 s each on 8 vCPUs (AMD EPYC, Intel Xeon).", "r²SCAN+rVV10 points that relax a cluster, with the search for lower states, in our DFT code, 2 runs (53 atoms): 506 to 1,456 s each on 16 vCPUs (AMD EPYC, Intel Xeon).", "r²SCAN+rVV10 points that relax a cluster, with the search for lower states (first steps chosen on PET-OMat-S v1.0.0, corrected to them), in our DFT code (53 atoms): 535 s on 16 vCPUs (AMD EPYC).", "PBEsol points that relax a cluster, with the search for lower states, in our DFT code (53 atoms): 323 s on 16 vCPUs (Intel Xeon).", "rev-vdW-DF2 points that relax a cluster, with the search for lower states, in our DFT code (53 atoms): 215 s on 16 vCPUs (AMD EPYC).", "r²SCAN+rVV10 single points of a cluster lifted off its slab, with the search for lower states, in our DFT code, 2 runs (5 atoms): 322 to 1,045 s each on 8 vCPUs (Intel Xeon).", "PBEsol points that relax a cluster, with the search for lower states (first steps chosen on PET-OMat-S v1.0.0, corrected to them), in our DFT code (53 atoms): 246 s on 16 vCPUs (AMD EPYC).", "rev-vdW-DF2 points that relax a cluster, with the search for lower states (first steps chosen on PET-OMat-S v1.0.0, corrected to them), in our DFT code (53 atoms): 510 s on 16 vCPUs (Intel Xeon)."]}